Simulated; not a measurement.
{"formula": "Ti2W5", "space_group": "R-3m", "property": "plasma frequency and Fermi velocity", "method": {"name": "r²SCAN", "program": "The DFT code and BoltzTraP2 26.3.1", "known_error": "In our tests on 28 metals, its plasma frequencies missed the measured ones by 13% in the median and were mostly too high, most of all in the magnets Fe and FeSn, at 1.7 and 2.6 times the measured."}, "notes": ["BoltzTraP2 interpolated the bands from 1513 irreducible k-points. The sums over the Fermi surface are at 300 K, without spin–orbit coupling. The plasma frequency is Drude's, unscreened. All electrons are taken to have one mean free path λ, which isn't calculated. Correlations that make electrons heavier are left out."], "structure": {"cell": {"a": 4.481, "c": 19.14}, "sites": [["Ti", "6c", 0, 0, 0.4264], ["W", "3a", 0, 0, 0], ["W", "6c", 0, 0, 0.1457], ["W", "6c", 0, 0, 0.2846]], "relaxed_in": "r²SCAN", "starting_structure": "a guess, made by putting other elements into another crystal's structure, and relaxing or resizing it with learned potentials"}, "values": {"plasma_frequency_eV": 5.46, "rms_fermi_velocity_1e5_m_per_s": 4.89, "resistivity_times_mean_free_path_1e-16_ohm_m2": 8.47, "lowest_plasma_frequency_eV": 5.19, "highest_plasma_frequency_eV": 5.6, "resistivity_times_mean_free_path_along_best_axis_1e-16_ohm_m2": 8.19, "resistivity_times_mean_free_path_along_worst_axis_1e-16_ohm_m2": 9.09}, "ground_state": {"method": "r²SCAN", "program": "dft", "energy_above_hull_meV_per_atom": 17, "magnetic_order": "none"}, "notes_on_the_results": {"notes": ["The plasma frequency is 5.60 eV in the ab plane and 5.19 along c, with a root mean square of 5.46. On their own k-mesh, these sums have 0.76 states per eV and atom at the Fermi level.", "The resistivity times λ is 8.19 × 10⁻¹⁶ Ω m² in the ab plane and 9.09 along c, with a harmonic mean of 8.47."]}, "run_times": {"this_property": ["r²SCAN single point with band energies, 2 runs (7 atoms, 392 k-points): 11 s (bands at 98 k-points) and 16 s (bands at 213 k-points) on 4 vCPUs (AMD EPYC).", "r²SCAN single point with band energies, 5 runs (7 atoms, 392 k-points): from 6 s (bands at 320 k-points) to 20 s (bands at 1,513 k-points) on 16 vCPUs (AMD EPYC), summing to 56 s.", "BoltzTraP2, band interpolation and Boltzmann transport, 4 runs (7 atoms, 5 bands): from 6 s (98 irreducible k-points) to 18 s (1,513 irreducible k-points) on 4 vCPUs (AMD EPYC), summing to 40 s.", "Together these used 19 vCPU-minutes."]}}